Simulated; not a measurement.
{"series": "Adsorption of the compounds MCl4 on fluorinated monoclinic ZrO₂(-111), with 18.0 F per nm², beyond DFT", "what_changes": "the central atom M", "about": "These values are gathered from the members' own records, and the series may have further members that aren't given here. A pair of members is compared in the methods that have both. The methods disagree on it if two put it in opposite orders, each by more than any stated margin, and it's otherwise too close to tell if one is within that margin. Signs are counted likewise. A percentage is null where the mean size is within the margin. Agreement between methods doesn't show that they're right.", "quantities": [{"quantity": "adsorption energy, in eV", "methods_and_checks": ["Plane-wave PAW DFT, with one adsorbate in a periodic slab's cell. A learned potential proposed the poses, r²SCAN+rVV10 relaxed the best, and the other functionals took its lowest structure, which they relaxed again on metals and left as it was elsewhere, so another form may be lower in them. Each value is for the lowest structure found in which the adsorbate stays whole, counted from the clean slab and the free adsorbate, and is negative for binding. A member that reacted in every start, or in effect in its lowest structure, is missing. Reactions weren't searched for and no barrier was calculated, so a member with no remark on a lower product may be only metastable too. Members can also differ in their cell, as each one's coverage shows, and unlike surfaces in their slab's thickness and in how fully they're ended. The methods beyond DFT are single points on r²SCAN+rVV10's structures. The RPA takes the whole slab and PBEsol's orbitals, and rSE adds renormalised single excitations. A CCSD(T)-corrected value is RPA+rSE's on the slab, or failing that r²SCAN+rVV10's, plus CCSD(T)'s difference from it on a capped cluster."], "members": [{"member": "SiCl4", "note": "0.8 per nm²; no bond to the surface; counted from a metastable form of the clean slab; in r²SCAN+rVV10 its class is unchecked against measurements; in RPA+rSE its class is unchecked against measurements", "RPA+rSE": -0.43, "RPA": -0.34, "r²SCAN+rVV10": -0.46, "rev-vdW-DF2": -0.35, "RPBE-D3": -0.37, "HSE06-D3": -0.59, "ωB97M-V": -0.5}, {"member": "TiCl4", "note": "0.8 per nm²; Cl bonded to the surface's Zr at 2.48 Å, with 1 Ti–Cl bond much stretched, with 3 Zr–F bonds of the slab opened; counted from a metastable form of the clean slab; in r²SCAN+rVV10 its class is unchecked against measurements; its own record has a doubt; in RPA+rSE its class is unchecked against measurements", "RPA+rSE": -1.16, "RPA": -0.92, "r²SCAN+rVV10": -0.97, "rev-vdW-DF2": -0.66, "RPBE-D3": -0.39, "HSE06-D3": -1.21, "ωB97M-V": -1.04}, {"member": "HfCl4", "note": "0.8 per nm²; Cl bonded to the surface's Zr at 2.50 Å, with 1 Hf–Cl bond much stretched, with 2 Zr–F bonds of the slab opened; counted from a metastable form of the clean slab; in r²SCAN+rVV10 its class is unchecked against measurements; its own record has a doubt; in RPA+rSE its class is unchecked against measurements", "RPA+rSE": -1.52, "RPA": -1.39, "r²SCAN+rVV10": -1.46, "rev-vdW-DF2": -1.1, "RPBE-D3": -0.78, "HSE06-D3": -1.69, "ωB97M-V": -1.58}], "agreement": {"margin": 0.05, "all methods": {"on_each_member's_sign": {"agree": 3, "disagree": 0}, "on_each_pair's_order": {"agree": 2, "disagree": 0, "too_close_to_tell": 1}}, "RPA against RPA+rSE": {"on_each_member's_sign": {"agree": 3, "disagree": 0}, "on_each_pair's_order": {"agree": 3, "disagree": 0}, "mean_difference": 0.153, "mean_absolute_difference_as_percent_of_the_mean_size": 14.8, "mean_absolute_difference_in_changes_between_members_as_percent_of_their_mean_size": 13.8}, "r²SCAN+rVV10 against RPA+rSE": {"on_each_member's_sign": {"agree": 3, "disagree": 0}, "on_each_pair's_order": {"agree": 3, "disagree": 0}, "mean_difference": 0.0733, "mean_absolute_difference_as_percent_of_the_mean_size": 9.0, "mean_absolute_difference_in_changes_between_members_as_percent_of_their_mean_size": 20.2}, "rev-vdW-DF2 against RPA+rSE": {"on_each_member's_sign": {"agree": 3, "disagree": 0}, "on_each_pair's_order": {"agree": 3, "disagree": 0}, "mean_difference": 0.333, "mean_absolute_difference_as_percent_of_the_mean_size": 32.2, "mean_absolute_difference_in_changes_between_members_as_percent_of_their_mean_size": 38.5}, "RPBE-D3 against RPA+rSE": {"on_each_member's_sign": {"agree": 3, "disagree": 0}, "on_each_pair's_order": {"agree": 2, "disagree": 0, "too_close_to_tell": 1}, "mean_difference": 0.523, "mean_absolute_difference_as_percent_of_the_mean_size": 50.5, "mean_absolute_difference_in_changes_between_members_as_percent_of_their_mean_size": 65.1}, "HSE06-D3 against RPA+rSE": {"on_each_member's_sign": {"agree": 3, "disagree": 0}, "on_each_pair's_order": {"agree": 3, "disagree": 0}, "mean_difference": -0.127, "mean_absolute_difference_as_percent_of_the_mean_size": 12.2, "mean_absolute_difference_in_changes_between_members_as_percent_of_their_mean_size": 11.0}, "ωB97M-V against RPA+rSE": {"on_each_member's_sign": {"agree": 3, "disagree": 0}, "on_each_pair's_order": {"agree": 3, "disagree": 0}, "mean_difference": -0.00333, "mean_absolute_difference_as_percent_of_the_mean_size": 8.0, "mean_absolute_difference_in_changes_between_members_as_percent_of_their_mean_size": 17.4}}}]}